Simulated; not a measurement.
{"formula": "LaPd6Si6", "space_group": "Ibam", "property": "Bader charges", "method": {"name": "r²SCAN, with Bader's analysis of the density", "program": "our DFT code", "known_error": "In our tests on over 100 crystals, our DFT code's and VASP's mean charges of an element differed by 0.01 e in the median, and by about 0.3 e at most, in perchlorates, where our DFT code's match a calculation with all the electrons."}, "notes": ["Sites are numbered by element in the order of the structure's list, and are given only where an element's atoms differ by 0.05 e or more.", "A Bader charge is not an oxidation state: in a salt it's usually smaller, and in an alloy it also counts how the atoms share the space.", "Our own script averages the atoms' charges, and gives any maximum of the density on a bond between two like atoms of a non-metal or metalloid to those atoms.", "Electrons between the atoms, as in an electride, count as an atom's unless the density has a maximum there."], "structure": {"cell": {"a": 8.144, "b": 8.293, "c": 12.053}, "sites": [["La", "4a", 0, 0, 0.25], ["Pd", "8j", 0.1785, 0.032, 0], ["Pd", "16k", 0.1367, 0.3598, 0.3214], ["Si", "8j", 0.0599, 0.7666, 0], ["Si", "16k", 0.165, 0.3408, 0.1174]], "relaxed_in": "r²SCAN", "starting_structure": "a guess, made by putting other elements into another crystal's structure, and relaxing or resizing it with learned potentials"}, "values": {"mean_charges_e": {"La": 1.65, "Pd": -0.71, "Si": 0.43}, "charges_of_unlike_sites_e": {"Si1": 0.38, "Si2": 0.46}, "mean_basin_volumes_Å3": {"La": 20.5, "Pd": 17.5, "Si": 13.0}}, "ground_state": {"method": "r²SCAN", "program": "our DFT code", "energy_above_hull_meV_per_atom": 0, "magnetic_order": "none"}, "run_times": {"this_property": ["Our DFT code, r²SCAN single point with Bader charges (26 atoms, 6×6×6 k-mesh): 28 s on 16 vCPUs (AMD EPYC)."]}}